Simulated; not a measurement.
{"what": "the In 3d XPS line, atom by atom", "series": ["the In 3d line in this stack, by the atom's bonds and depth, with typical atoms of the commonest and the most unlike bondings", "the core lines of amorphous Al₂O₃ on amorphous InGaZnO₄ and of stacks made from the same glass, by the channel's share of In among In and Ga"], "stack": "amorphous Al₂O₃ on amorphous InGa₃Zn₂O₈", "model": "The clean cell has 270 atoms and is 11.0 × 11.0 Å in the plane. It repeats 14 Å of amorphous InGa₃Zn₂O₈ and 11 Å of amorphous Al₂O₃, with no vacuum. The periodic stack has 14 Å of amorphous InGa₃Zn₂O₈ and 11 Å of amorphous Al₂O₃, with two abrupt interfaces and no hydrogen. Both glasses were melted and quenched together, with walls to keep their cations from mixing, on the learned potential NEP89, and then annealed on the learned potential PET-MAD, while a restraint kept the layers from polarising along the normal. This one was chosen from 8 that r²SCAN relaxed, by their energies, gaps, built-in fields and odd coordinations. It was quenched as InGaZnO₄, and Ga then replaced half of the In, evenly in depth and on the sites with fewer neighbours. r²SCAN aged it by keeping whichever of 1022 local disturbances lowered it, and relaxed its atoms and its period at a fixed area. The glass rearranged on that replacement, with atoms moving by up to 2.2 Å, so a site may have other neighbours than in the InGaZnO₄ stack. It is one model of many possible local structures.", "method": "XPS binding energies by ΔSCF in VASP 6.6.1, with plane waves to 420 eV and PAW potentials, in the screened hybrid HSE06, the meta-GGA r²SCAN and the GGA PBEsol, each self-consistent. A binding energy is the total energy with one core electron taken from one atom, less the ground state's, with the atoms held. The valence electrons relax about the hole. The hole is spherical and has no spin, and the other core electrons are frozen, so there are no multiplets, spin–orbit splittings, satellites or widths. The structures were relaxed beforehand in our DFT code's HSE06. The runs have the one k-point (¼, ¼, ¼). The electron leaves the cell, and the hole's periodic images are removed by this study's own solution of Komsa and Pasquarello's model, with the layers' calculated optical permittivities. That leaves a lone hole at its nearest interface, with the thick layer on each side going on for ever, and with any layer of under 8.5 Å between them as it is. No layer has free carriers. The PAW files are Al_GW, Ga_d, In_d, O and Zn. VASP's warning from BRMIX comes once, as a charged cell's run starts from neutral atoms' densities, and is harmless there. Where mixing didn't settle, a run went on by direct minimisation, and any error from FEXCP is that first try's.", "known_errors": "Against measurements, this study's HSE06 values (r²SCAN's at metals) were off on average by 0.32 eV (28.4%) in 55 shifts of atoms at interfaces or defects (with the right sign in 50 of the 51 of 0.3 eV or more), 0.33 eV (12.1%) in 16 shifts between layers (with the right sign in 16 of the 16 of 0.3 eV or more) and 0.42 eV (42% of a typical shift of 1 eV) in 38 lines counted from another element's or from a metal's Fermi level. Our marks are 25% with nine right signs in ten for each of the first two groups, and 0.5 eV for the third. By those, the first misses. Without GeO₂'s values, whose miss led us to change Ge's PAW file, the first group was 0.29 eV (26.6%) off, and the first misses. 49 more measured values have no calculated one. A measured peak's assignment to a bonding is itself often inferred, and some were measured on another shell, as Ga's and Ge's 3d. Of the shifts in the first two groups, In's 2 were 0.20 eV (41%) off, too small. As a test of the frozen core, HSE06's shifts between gas molecules were set against all-electron ΔSCF in PySCF: In 3d was, in one shift, within 0.01 eV (1%). In r²SCAN, a cell of twice the area moved six shifts in three clean stacks by up to 0.04 eV (4% of a shift of 1 eV), and a 4 × 4 mesh of k-points by up to 0.01. A shift between two layers includes this model's interface dipole. Its error can only be judged from the band offsets, which have the functional's own error too.", "conventions": "A shift is positive where the binding energy is higher, and counts from a layer's mean line in the clean stack: In 3d from that of the amorphous InGa₃Zn₂O₈. A mean line is that of the layer's regular inner atoms, with their mean initial state and the mean screening of up to three of them. A shift's initial-state part is that of the core's Kohn–Sham level in the ground state, and its final-state part is the rest, which comes from how the hole is screened. Where both layers have an element, each atom's shift counts from the layer in which it lies. No shift between the two layers is given, since this model's interface dipole is probably far from a real stack's. Each binding energy is calculated as a difference from the same line in a gas. A shift uses no measured value. The valence edge of amorphous InGa₃Zn₂O₈ is its bulk's, at the layer's middle in the clean stack, in each functional's own bands, and a crystal's includes spin–orbit coupling. Its distance from this cell's last filled level is our DFT code's, with r²SCAN's for PBEsol. A measurement from the Fermi level is higher by that level's height over the edge. An IAO charge is an atom's charge in our DFT code's intrinsic atomic orbitals, in HSE06, without the hole. Atoms keep their numbers in the clean stack. A depth counts from the plane that divides two layers, which an interface's own atoms can lie on either side of. Interface 1 is amorphous InGa₃Zn₂O₈ under amorphous Al₂O₃. Interface 2 is amorphous InGa₃Zn₂O₈ over amorphous Al₂O₃.", "mean_lines": [{"line": "In 3d", "layer": "amorphous InGa₃Zn₂O₈", "inner_atoms": 6, "of_which_a_hole_counts_in_the_mean": 3, "shift_eV": "the zero", "In 3d binding energy from the valence edge of amorphous InGa₃Zn₂O₈, less that of gaseous InCl₃ from the vacuum, eV": {"HSE06": -11.11, "r²SCAN": -10.33, "PBEsol": -10.08}, "standard_deviation_of_their_initial_state_shifts_in_PBEsol_eV": 0.2, "slope_of_the_layer's_initial_state_shifts_along_z_in_PBEsol_eV_per_nm": 0.11, "part of the line that is screening by the other layers, in the continuum model, eV": 0.02}], "atoms_with_a_hole": [{"atom": "In38", "place": "5.2 Å into the amorphous InGa₃Zn₂O₈ from interface 1", "bonds_angstrom": {"O241": 2.063, "O224": 2.136, "O104": 2.175, "O132": 2.208, "O110": 2.248, "O266": 2.341}, "iao_charge": 1.24, "In 3d shift, eV": {"HSE06": -0.37, "r²SCAN": -0.34, "PBEsol": -0.3}, "parts_of_PBEsol's_shift_eV": {"initial_state": -0.36, "final_state": 0.06}}, {"atom": "In27", "place": "0.4 Å into the amorphous InGa₃Zn₂O₈ from interface 2", "bonds_angstrom": {"O257": 2.074, "O116": 2.082, "O118": 2.113, "O69": 2.133, "O252": 2.456}, "iao_charge": 1.26, "In 3d shift, eV": {"HSE06": 0.09, "r²SCAN": 0.1, "PBEsol": 0.11}, "parts_of_PBEsol's_shift_eV": {"initial_state": -0.04, "final_state": 0.15}}, {"atom": "In26", "place": "1.2 Å into the amorphous InGa₃Zn₂O₈ from interface 2", "bonds_angstrom": {"O69": 2.131, "O93": 2.148, "O80": 2.165, "O198": 2.172, "O76": 2.234, "O214": 2.296}, "iao_charge": 1.22, "In 3d shift, eV": {"HSE06": -0.17, "r²SCAN": -0.13, "PBEsol": -0.13}, "parts_of_PBEsol's_shift_eV": {"initial_state": -0.24, "final_state": 0.11}}, {"atom": "In33", "place": "6.2 Å into the amorphous InGa₃Zn₂O₈ from interface 2", "bonds_angstrom": {"O237": 2.011, "O243": 2.115, "O247": 2.115, "O224": 2.325, "O242": 2.345}, "iao_charge": 1.18, "In 3d shift, eV": {"HSE06": -0.07, "r²SCAN": -0.07, "PBEsol": -0.07}, "parts_of_PBEsol's_shift_eV": {"initial_state": -0.04, "final_state": -0.03}}, {"atom": "In23", "place": "6.5 Å into the amorphous InGa₃Zn₂O₈ from interface 2", "bonds_angstrom": {"O258": 2.094, "O95": 2.156, "O127": 2.203, "O140": 2.234, "O232": 2.247, "O227": 2.385}, "iao_charge": 1.19, "In 3d shift, eV": {"HSE06": 0.36, "r²SCAN": 0.35, "PBEsol": 0.31}, "parts_of_PBEsol's_shift_eV": {"initial_state": 0.32, "final_state": -0.01}}, {"atom": "In21", "place": "6.7 Å into the amorphous InGa₃Zn₂O₈ from interface 2", "bonds_angstrom": {"O265": 2.097, "O110": 2.124, "O203": 2.129, "O72": 2.156, "O261": 2.198}, "iao_charge": 1.27, "In 3d shift, eV": {"HSE06": 0.07, "r²SCAN": 0.07, "PBEsol": 0.07}, "parts_of_PBEsol's_shift_eV": {"initial_state": 0.04, "final_state": 0.03}}], "agreement_of_the_functionals_on_those_shifts": {"margin": 0.1, "all methods": {"on_each_atom's_sign": {"agree": 3, "disagree": 0, "too_close_to_tell": 3}, "on_each_pair's_order": {"agree": 13, "disagree": 0, "too_close_to_tell": 2}}, "r²SCAN against HSE06": {"on_each_atom's_sign": {"agree": 3, "disagree": 0, "too_close_to_tell": 3}, "on_each_pair's_order": {"agree": 13, "disagree": 0, "too_close_to_tell": 2}, "mean_difference": 0.0117, "mean_absolute_difference_as_percent_of_the_mean_size": 8.0, "mean_absolute_difference_in_changes_between_atoms_as_percent_of_their_mean_size": 7.7}, "PBEsol against HSE06": {"on_each_atom's_sign": {"agree": 3, "disagree": 0, "too_close_to_tell": 3}, "on_each_pair's_order": {"agree": 13, "disagree": 0, "too_close_to_tell": 2}, "mean_difference": 0.0133, "mean_absolute_difference_as_percent_of_the_mean_size": 15.9, "mean_absolute_difference_in_changes_between_atoms_as_percent_of_their_mean_size": 16.2}}, "PBEsol's initial-state shifts of all the In atoms, with no hole": [{"layer": "amorphous InGa₃Zn₂O₈", "bonded_to": "five O", "atoms": 5, "mean_eV": -0.03, "range_eV": [-0.08, 0.04]}, {"layer": "amorphous InGa₃Zn₂O₈", "bonded_to": "six O", "atoms": 5, "mean_eV": -0.06, "range_eV": [-0.36, 0.32]}], "median minutes for one hole on 32 CPUs, with each functional starting from the last one's orbitals": {"PBEsol": 6.1, "r²SCAN": 4.7, "HSE06": 58.0}, "run_times": ["single points of the ground state in VASP, in PBEsol, then r²SCAN, then HSE06 (270 atoms): 6,343 s on 32 vCPUs (AMD EPYC).", "single points with a core hole in VASP, in PBEsol, then r²SCAN, then HSE06, 6 runs (270 atoms): 3,509 to 6,347 s each on 32 vCPUs (AMD EPYC)."]}